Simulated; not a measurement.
{"title": "Br dissolved in IrO₂, between its sites and at its vacancies", "series": ["Br in conducting borides, oxides and phosphides, at vacancies", "Br in conducting borides, oxides and phosphides, between the sites", "Light impurities in IrO₂, at Ir vacancies", "Light impurities in IrO₂, at O vacancies", "Light impurities in IrO₂, between the sites"], "method": "Plane-wave PAW DFT in VASP 6.6.1, in a neutral periodic cell of the ideal crystal, of fixed size, with no spin–orbit coupling. The supercells have no spin, though PBEsol tested the guest's main structures for a moment. The learned potentials PET-MAD-S 1.6 and PET-OMat-S 1.0 proposed structures and shaped the optimiser's steps, and give none of the values. r²SCAN relaxed them with quicker settings: a coarse 2×2×2 k-mesh, a smearing of 0.2 eV, a cutoff of 400 eV, and softer PAW datasets, some with fewer semicore shells. Those also gave the guest's force constants, by central differences with the host held still. Its final energies are single points at 500 eV, with the recommended or harder datasets, on a 5×5×5 mesh in the coarse mesh's density (Harris's energy), extrapolated from a smearing of 0.1 eV to none. For those each structure was given any symmetry that it had within 0.1 Å, and stretched to those datasets' lattice, which was relaxed at 800 eV. r²SCAN+rVV10, PBEsol and RPBE gave single points at those structures on the coarse mesh, stretched to each one's own lattice (for r²SCAN+rVV10 only to first order, by the pressure), and take r²SCAN's correction for the mesh and its force constants. Each relaxed its own gases and elements.", "search": "Each potential relaxed the guest from starts all over the crystal and within 2.8 Å of each vacancy, and shook the lowest forms. Forms with a neighbour of another element in the vacancy, and the guest at that neighbour's site, were also sought. r²SCAN screened the unlike low ones by single points, and relaxed the likeliest. A lower form can be missed, and the guest meets no other defect or guest. Twenty random cases were searched again, harder and from another seed but with the same potentials. They gave no lower interstitial, and one trap that was 0.04 eV lower. ", "definitions": "A solution energy is that of putting one guest atom in the crystal, in the lowest form found, and is positive where that costs energy. It's static unless it has the zero-point energies, of the guest and the gas alone. At a vacancy the guest may take the empty site or lie beside it, and the removed atom joins its own pure element (face-centred cubic Ir; O₂ gas), so those energies are lower in a crystal that is poor in that element, and the sites are not for one equilibrium. A binding energy is that gained when an interstitial guest meets a vacancy that is already there. A solubility is the guests per host atom in equilibrium with 1 bar of each named gas, for an ideal gas and guests that don't meet. Above about −2 it only says how far the guest's activity must fall for the solution to be dilute, and any compound that the guest forms with the host would cap it. Values at a temperature count the guest's own harmonic vibrations and its equivalent places, but not the host's vibrations, expansion, melting or changes of phase, which can be worth a decade or two. A relaxation volume is the defect's swelling of the crystal at a fixed shape: the rise in the cell's pressure times its volume, over the bulk modulus for an even scaling of the perfect crystal. A free crystal's can differ much where the crystal is anisotropic or its atoms shift under pressure, and a small one even in sign. The strain energy is roughly what the even swelling would release, and hasn't been taken off.", "known_errors": "We found no sound measurement for this sort of guest and host, so these values are unchecked. In tests, a still finer mesh moved solution and binding energies by up to 0.07 eV (6%) in eight cases, harder datasets at 600 eV by up to 0.04 eV (1%) in six, and a self-consistent density moved five solution energies by up to 0.03 eV (1%). Seventeen metals' vacancies were within 3% of a second program's. The fine mesh's own correction can be 0.6 eV (20 to 60%), so the other methods, which borrow it, aren't wholly independent. The cell's size wasn't tested. Relaxation volumes come from the coarse mesh, and were up to 12% off for five interstitials, and probably about 20% for copper's vacancy, though one doubtful test gave 50%.", "host": {"name": "IrO₂", "structure": "rutile", "space_group": "P4_2/mnm (136)", "r²SCAN lattice constants, Å": [4.505, 4.505, 3.177], "r²SCAN bulk modulus, under a uniform stretch with no relaxation, GPa": 307, "supercell": "144 sites, about 13 Å or more from their images", "formation energy, eV per atom": {"r²SCAN": -0.89, "r²SCAN+rVV10": -0.94, "PBEsol": -0.85, "RPBE": -0.58}, "r²SCAN mean Bader charges, e": {"Ir": 1.75, "O": -0.87}}, "forms": {"as an interstitial": {"solution energy, eV": {"from Br₂ gas": {"static": {"r²SCAN": 7.54, "r²SCAN+rVV10": 7.19, "PBEsol": 6.83, "RPBE": 7.63}, "with zero-point energies": {"r²SCAN": 7.56, "r²SCAN+rVV10": 7.22, "PBEsol": 6.86, "RPBE": 7.66}}, "from HBr, leaving H₂": {"static": {"r²SCAN": 8.08, "r²SCAN+rVV10": 7.73, "PBEsol": 7.36, "RPBE": 8.11}, "with zero-point energies": {"r²SCAN": 8.09, "r²SCAN+rVV10": 7.74, "PBEsol": 7.37, "RPBE": 8.12}}}, "agreement": "r²SCAN, r²SCAN+rVV10, PBEsol and RPBE put the static solution energy from Br₂ gas from 6.83 to 7.63 eV, a spread of 11% of r²SCAN's value.", "log₁₀ of the solubility in this form": {"under Br₂": {"100 °C": {"r²SCAN": -107.3, "r²SCAN+rVV10": -102.6, "PBEsol": -97.7, "RPBE": -108.6}, "400 °C": {"r²SCAN": -61.7, "r²SCAN+rVV10": -59.1, "PBEsol": -56.4, "RPBE": -62.4}, "800 °C": {"r²SCAN": -40.5, "r²SCAN+rVV10": -38.9, "PBEsol": -37.2, "RPBE": -41.0}}, "under HBr and H₂": {"100 °C": {"r²SCAN": -114.9, "r²SCAN+rVV10": -110.2, "PBEsol": -105.2, "RPBE": -115.4}, "400 °C": {"r²SCAN": -66.1, "r²SCAN+rVV10": -63.5, "PBEsol": -60.8, "RPBE": -66.4}, "800 °C": {"r²SCAN": -43.4, "r²SCAN+rVV10": -41.8, "PBEsol": -40.1, "RPBE": -43.6}}}, "r²SCAN's lowest form": {"form": "The guest lies 1.82 Å from the nearest site, which is one of O.", "guest's nearest atoms' distances, Å": {"O": [2.33, 2.33, 2.33, 2.33, 2.91, 2.91, 2.91, 2.91], "Ir": [2.47, 2.47, 2.47, 2.47]}, "guest's Bader charge, e": 0.32, "guest's Bader volume, Å³": 14.2, "quanta of the guest's vibrations, meV": [18, 28, 28], "relaxation volume, Å³": 10.7, "strain energy of the fixed cell, eV": 0.07, "atoms around the guest (x y z from it, Å)": "O 1.78 1.24 -0.86; O -1.78 -1.24 -0.86; O -1.24 1.78 0.86; O 1.24 -1.78 0.86; Ir -0.03 2.34 -0.79; Ir 0.03 -2.34 -0.79; Ir -2.34 -0.03 0.79; Ir 2.34 0.03 0.79; O 0.90 -1.40 -2.38; O -0.90 1.40 -2.38; O 1.40 0.90 2.38; O -1.40 -0.90 2.38; Ir 2.31 0.04 -2.40; Ir -2.31 -0.04 -2.40; Ir -0.04 2.31 2.40; Ir 0.04 -2.31 2.40; O -3.17 0.83 -0.81; O 3.17 -0.83 -0.81; O 0.83 3.17 0.81; O -0.83 -3.17 0.81"}}, "at the Ir vacancy": {"lone vacancy's formation energy, eV": {"r²SCAN": 3.89, "r²SCAN+rVV10": 3.99, "PBEsol": 3.05, "RPBE": 2.29}, "solution energy, with the making of the vacancy, eV": {"from Br₂ gas": {"static": {"r²SCAN": 5.63, "r²SCAN+rVV10": 5.42, "PBEsol": 4.44, "RPBE": 5.01}, "with zero-point energies": {"r²SCAN": 5.65, "r²SCAN+rVV10": 5.45, "PBEsol": 4.47, "RPBE": 5.04}}, "from HBr, leaving H₂": {"static": {"r²SCAN": 6.17, "r²SCAN+rVV10": 5.95, "PBEsol": 4.97, "RPBE": 5.49}, "with zero-point energies": {"r²SCAN": 6.18, "r²SCAN+rVV10": 5.96, "PBEsol": 4.98, "RPBE": 5.5}}}, "binding energy, eV": {"static": {"r²SCAN": 5.8, "r²SCAN+rVV10": 5.77, "PBEsol": 5.44, "RPBE": 4.92}, "with zero-point energies": {"r²SCAN": 5.8, "r²SCAN+rVV10": 5.77, "PBEsol": 5.44, "RPBE": 4.92}}, "agreement": "r²SCAN, r²SCAN+rVV10, PBEsol and RPBE put the static binding energy from 4.92 to 5.80 eV, a spread of 15% of r²SCAN's value.", "log₁₀ of the vacancies per host atom that would trap half of the guests": {"100 °C": {"r²SCAN": -78.5, "r²SCAN+rVV10": -78.1, "PBEsol": -73.6, "RPBE": -66.5}, "400 °C": {"r²SCAN": -43.6, "r²SCAN+rVV10": -43.4, "PBEsol": -40.9, "RPBE": -37.0}, "800 °C": {"r²SCAN": -27.4, "r²SCAN+rVV10": -27.3, "PBEsol": -25.7, "RPBE": -23.2}}, "in r²SCAN": {"form": "The guest is on a site of Ir, 0.0 Å from its centre.", "guest's nearest atoms' distances, Å": {"O": [1.98, 1.98, 2.2, 2.2, 2.2, 2.2]}, "guest's Bader charge, e": 1.29, "guest's Bader volume, Å³": 13.4, "quanta of the guest's vibrations, meV": [19, 23, 34], "relaxation volume, Å³": 5.7, "strain energy of the fixed cell, eV": 0.02, "atoms around the guest (x y z from it, Å)": "O 1.40 1.40 0.00; O -1.40 -1.40 0.00; O -0.90 0.90 1.79; O 0.90 -0.90 1.79; O -0.90 0.90 -1.79; O 0.90 -0.90 -1.79; Ir 0.00 0.00 3.26; Ir 0.00 0.00 -3.26; O -1.37 3.08 0.00; O -3.08 1.37 0.00; O 3.08 -1.37 0.00; O 1.37 -3.08 0.00"}}, "at the O vacancy": {"lone vacancy's formation energy, eV": {"r²SCAN": 3.6, "r²SCAN+rVV10": 3.71, "PBEsol": 3.5, "RPBE": 2.9}, "solution energy, with the making of the vacancy, eV": {"from Br₂ gas": {"static": {"r²SCAN": 4.83, "r²SCAN+rVV10": 4.78, "PBEsol": 4.73, "RPBE": 4.62}, "with zero-point energies": {"r²SCAN": 4.88, "r²SCAN+rVV10": 4.82, "PBEsol": 4.78, "RPBE": 4.67}}, "from HBr, leaving H₂": {"static": {"r²SCAN": 5.37, "r²SCAN+rVV10": 5.31, "PBEsol": 5.26, "RPBE": 5.1}, "with zero-point energies": {"r²SCAN": 5.4, "r²SCAN+rVV10": 5.34, "PBEsol": 5.29, "RPBE": 5.13}}}, "binding energy, eV": {"static": {"r²SCAN": 6.3, "r²SCAN+rVV10": 6.12, "PBEsol": 5.59, "RPBE": 5.91}, "with zero-point energies": {"r²SCAN": 6.28, "r²SCAN+rVV10": 6.1, "PBEsol": 5.58, "RPBE": 5.9}}, "agreement": "r²SCAN, r²SCAN+rVV10, PBEsol and RPBE put the static binding energy from 5.59 to 6.30 eV, a spread of 11% of r²SCAN's value.", "log₁₀ of the vacancies per host atom that would trap half of the guests": {"100 °C": {"r²SCAN": -85.1, "r²SCAN+rVV10": -82.7, "PBEsol": -75.6, "RPBE": -79.9}, "400 °C": {"r²SCAN": -47.2, "r²SCAN+rVV10": -45.9, "PBEsol": -41.9, "RPBE": -44.3}, "800 °C": {"r²SCAN": -29.6, "r²SCAN+rVV10": -28.8, "PBEsol": -26.3, "RPBE": -27.8}}, "in r²SCAN": {"form": "The guest is on a site of O, 0.48 Å from its centre.", "guest's nearest atoms' distances, Å": {"Ir": [2.22, 2.27, 2.27], "O": [2.63, 2.68, 2.68, 2.72, 2.72, 2.83]}, "guest's Bader charge, e": 0.02, "guest's Bader volume, Å³": 16.3, "quanta of the guest's vibrations, meV": [21, 38, 48], "relaxation volume, Å³": 13.6, "strain energy of the fixed cell, eV": 0.11, "atoms around the guest (x y z from it, Å)": "Ir -1.89 -1.17 0.00; Ir 0.67 1.34 1.70; Ir 0.67 1.34 -1.70; O 1.47 2.18 0.00; O 2.11 -0.04 1.64; O 2.11 -0.04 -1.64; O -0.93 -1.99 1.61; O -0.93 -1.99 -1.61; O 1.50 -2.40 0.00; Ir 2.90 -0.98 0.00; O -2.61 -0.19 1.60; O -2.61 -0.19 -1.60; O -0.78 2.67 1.61; O -0.78 2.67 -1.61; O -0.24 0.41 3.22; O -0.24 0.41 -3.22"}}}, "run_times": ["a perfect crystal, relaxed in r²SCAN in VASP, 3 runs (1 to 6 atoms): 86 to 685 s each on 32 vCPUs (AMD EPYC, Intel Xeon).", "a perfect crystal, relaxed in PBEsol in VASP, 2 runs (1 to 6 atoms): 42 to 514 s each on 32 vCPUs (AMD EPYC).", "a perfect crystal, relaxed in RPBE in VASP, 2 runs (1 to 6 atoms): 52 to 470 s each on 32 vCPUs (AMD EPYC).", "a perfect crystal, relaxed in r²SCAN+rVV10 in VASP, 2 runs (1 to 6 atoms): 92 to 683 s each on 32 vCPUs (AMD EPYC).", "a reference gas, relaxed in r²SCAN in VASP, with its vibrations, 4 runs (2 atoms): 171 to 478 s each on 16 vCPUs (AMD EPYC).", "a reference gas, relaxed in PBEsol in VASP, with its vibrations, 4 runs (2 atoms): 78 to 297 s each on 16 vCPUs (AMD EPYC).", "a reference gas, relaxed in RPBE in VASP, with its vibrations, 4 runs (2 atoms): 80 to 297 s each on 16 vCPUs (AMD EPYC).", "a reference gas, relaxed in r²SCAN+rVV10 in VASP, with its vibrations, 4 runs (2 atoms): 389 to 1,077 s each on 16 vCPUs (AMD EPYC).", "single points in r²SCAN and r²SCAN+rVV10 in VASP, with Bader charges by critic2, and r²SCAN's levels on the fine mesh, 12 runs (143 to 145 atoms): 5,288 to 15,639 s each on 32 vCPUs (AMD EPYC, Intel Xeon).", "a PBEsol single point in VASP, on the coarse mesh, 12 runs (143 to 145 atoms): 1,157 to 2,982 s each on 16 vCPUs (AMD EPYC, Intel Xeon).", "a RPBE single point in VASP, on the coarse mesh, 12 runs (143 to 145 atoms): 1,087 to 2,235 s each on 16 vCPUs (AMD EPYC, Intel Xeon).", "a search for forms and paths with the learned potential PET-MAD-S 1.6, which only proposes structures (145 atoms): 3,384 s on 8 vCPUs (AMD EPYC).", "a search for forms and paths with the learned potential PET-OMat-S 1.0, which only proposes structures (145 atoms): 1,317 s on 8 vCPUs (Intel Xeon).", "the choice of the next runs, with any further paths from the learned potential PET-MAD-S 1.6, 8 runs: 2 to 1,130 s each on 4 vCPUs (AMD EPYC, Intel Xeon).", "a r²SCAN single point in VASP, to screen a proposed structure, 83 runs (145 atoms): 864 to 5,824 s each on 16 vCPUs (AMD EPYC, Intel Xeon).", "a r²SCAN relaxation in VASP, with the guest's force constants, 3 runs (144 to 145 atoms): 3,746 to 5,912 s each on 32 vCPUs (AMD EPYC).", "a r²SCAN search for a saddle in VASP, with the guest's force constants and a descent to its ends, 11 runs (145 atoms): 3,792 to 14,105 s each on 32 vCPUs (AMD EPYC, Intel Xeon).", "a r²SCAN search for a saddle in VASP, from an elastic band, with the guest's force constants and a descent to its ends (145 atoms): 44,179 s on 32 vCPUs (AMD EPYC).", "the choice of the next runs, with any further paths from the learned potential PET-MAD-S 1.6, 5 runs: 4 to 400 s each on 16 vCPUs (AMD EPYC 9755, Intel Xeon 6975P-C).", "PBEsol single points in VASP, with and without spin, 4 runs (144 to 145 atoms): 2,491 to 3,548 s each on 16 vCPUs (AMD EPYC, Intel Xeon).", "a search for single sites' forms with the learned potential PET-MAD-S 1.6, which only proposes structures, 2 runs (143 atoms): 1,388 to 1,789 s each on 4 vCPUs (AMD EPYC).", "a search for single sites' forms with the learned potential PET-OMat-S 1.0, which only proposes structures, 2 runs (143 atoms): 1,031 to 1,312 s each on 4 vCPUs (AMD EPYC).", "a r²SCAN relaxation in VASP, 2 runs (143 atoms): 1,878 to 2,682 s each on 32 vCPUs (AMD EPYC).", "a search for the guest's forms at a vacancy with the learned potential PET-MAD-S 1.6, which only proposes structures, 4 runs (144 atoms): 289 to 502 s each on 8 vCPUs (AMD EPYC, Intel Xeon).", "a search for the guest's forms at a vacancy with the learned potential PET-OMat-S 1.0, which only proposes structures, 2 runs (144 atoms): 156 to 195 s each on 8 vCPUs (Intel Xeon)."]}